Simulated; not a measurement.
{"formula": "SrSnF6", "space_group": "R-3", "property": "phonon spectrum", "method": {"name": "harmonic phonons by finite displacements in r²SCAN", "program": "The DFT code for the forces and phonopy 4.13 for the interpolation, with our own scripts for the force constants and sums", "known_error": "In our tests of r²SCAN on insulators without moments, the highest optical frequency at Γ, without any longitudinal shift, was typically 1.3% from the measured one (91 crystals) and the entropy at 298 K 1.2% (62), with nine in ten within about 6 and 4%, but one soft polar mode was 30% too low."}, "notes": ["The force constants are from frozen waves at 8 distinct wavevectors, on a superlattice that is at least 17 Å across.", "The LO–TO splitting is from Born charges and ε∞ found by perturbation theory with r²SCAN.", "The optical frequencies at Γ are without the shift of the longitudinal modes.", "The sums over the modes are given whether or not the crystal survives to each temperature, and leave out anharmonicity and thermal expansion.", "An instability between the calculated wavevectors could be missed, as could a weak one to a uniform strain.", "The Debye temperature is that of a Debye spectrum with the same mean frequency, and can lie far from the usual one, which rests on the sound waves.", "Wavevectors q are in the reciprocal axes of the conventional cell.", "The values leave out spin–orbit coupling.", "The remaining notes are on the crystal's structure and ground state.", "The gap of a halide in r²SCAN is typically 25 to 35% too narrow, by our tests."], "caution": "Some of these results are doubtful; see the notes after them.", "values": {"has_imaginary_modes": false, "highest_frequency_cm-1": 621, "optical_frequencies_at_gamma_cm-1": [46, 46, 89, 126, 131, 131, 156, 156, 173, 230, 237, 237, 243, 250, 250, 485, 485, 555, 555, 555, 608], "highest_longitudinal_frequency_at_gamma_cm-1": 620, "frequencies_at_zone_boundary_cm-1": {"q = (0, 1/2, 1)": [27, 28, 50, 55, 71, 92, 119, 128, 133, 156, 160, 177, 214, 224, 241, 257, 263, 290, 484, 540, 557, 557, 562, 604], "q = (1/2, 0, 1/2)": [34, 43, 52, 78, 85, 99, 141, 142, 146, 152, 167, 176, 220, 232, 234, 244, 248, 269, 479, 481, 559, 560, 605, 618], "q = (0, 0, 3/2)": [44, 44, 50, 84, 84, 94, 143, 143, 150, 150, 166, 172, 232, 232, 241, 242, 242, 260, 480, 480, 559, 559, 606, 621]}, "dispersion_cm-1": {"(ζ, 0, 0)": {"ζ = 0": [0, 0, 0, 46, 46, 89, 127, 131, 135, 156, 173, 191, 230, 237, 237, 243, 250, 273, 485, 485, 555, 555, 608, 617], "ζ = 3/8*": [27, 41, 42, 69, 78, 95, 132, 138, 144, 157, 161, 181, 222, 228, 233, 245, 255, 273, 483, 486, 558, 559, 605, 612], "ζ = 3/4": [32, 41, 49, 67, 83, 93, 127, 144, 149, 153, 168, 172, 221, 231, 233, 244, 261, 269, 480, 492, 558, 559, 605, 610], "ζ = 9/8*": [34, 37, 48, 69, 79, 93, 134, 136, 150, 155, 158, 183, 226, 231, 233, 250, 255, 263, 482, 486, 558, 558, 606, 615], "ζ = 3/2": [27, 28, 50, 55, 71, 92, 119, 128, 133, 156, 160, 177, 214, 224, 241, 257, 263, 290, 484, 540, 557, 557, 562, 604]}, "(ζ, ζ, 0)": {"ζ = 0": [0, 0, 0, 46, 46, 89, 127, 131, 135, 156, 173, 191, 230, 237, 237, 243, 250, 273, 485, 485, 555, 555, 608, 617], "ζ = 1/6*": [23, 29, 36, 58, 73, 96, 129, 136, 141, 155, 173, 178, 225, 231, 234, 242, 254, 273, 482, 488, 557, 558, 606, 614], "ζ = 1/4": [32, 39, 47, 68, 81, 96, 129, 140, 150, 151, 167, 175, 221, 229, 234, 237, 263, 274, 480, 493, 558, 559, 605, 608], "ζ = 1/3*": [39, 40, 51, 72, 77, 92, 126, 133, 147, 154, 162, 177, 217, 226, 233, 245, 269, 279, 481, 504, 559, 559, 595, 605], "ζ = 1/2": [27, 28, 50, 55, 71, 92, 119, 128, 133, 156, 160, 177, 214, 224, 241, 257, 263, 290, 484, 540, 557, 557, 562, 604]}, "(0, 0, ζ)": {"ζ = 0": [0, 0, 0, 46, 46, 89, 131, 131, 136, 156, 156, 216, 230, 237, 237, 250, 250, 254, 485, 485, 555, 555, 608, 620], "ζ = 3/8*": [16, 16, 23, 53, 53, 90, 132, 132, 138, 156, 156, 210, 234, 236, 236, 249, 249, 255, 484, 484, 556, 556, 608, 620], "ζ = 3/4*": [30, 30, 38, 67, 67, 92, 135, 135, 145, 155, 155, 198, 233, 233, 238, 247, 247, 257, 483, 483, 557, 557, 607, 620], "ζ = 9/8*": [40, 40, 47, 79, 79, 94, 139, 139, 153, 153, 155, 184, 232, 232, 240, 244, 244, 259, 481, 481, 558, 558, 606, 620], "ζ = 3/2": [44, 44, 50, 84, 84, 94, 143, 143, 150, 150, 166, 172, 232, 232, 241, 242, 242, 260, 480, 480, 559, 559, 606, 621]}}, "density_of_states": {"bin_width_cm-1": 40, "percent_of_modes": [6, 13, 6, 18, 7, 13, 11, 1, 0, 0, 0, 0, 8, 8, 2, 7]}, "mean_frequency_cm-1": 251, "mean_frequency_by_element_cm-1": {"Sr": 144, "Sn": 225, "F": 273}, "debye_temperature_of_the_mean_frequency_K": 482, "widest_gap_cm-1": 189, "branch_groups": [{"branches": 6, "range_cm-1": [0, 99], "kinetic_energy_percent": {"F": 69, "Sn": 22}}, {"branches": 12, "range_cm-1": [119, 290], "kinetic_energy_percent": {"F": 70, "Sr": 20}}, {"branches": 2, "range_cm-1": [479, 540], "kinetic_energy_percent": {"F": 99}}, {"branches": 4, "range_cm-1": [555, 621], "kinetic_energy_percent": {"F": 87, "Sn": 13}}], "zero_point_energy_meV_per_atom": 46.7, "vibrational_free_energy_meV_per_atom": {"50 K": 46, "100 K": 41, "200 K": 24, "298 K": -3, "600 K": -126, "1000 K": -346}, "vibrational_entropy_J_per_K_mol_atoms": {"50 K": 4.8, "100 K": 11.5, "200 K": 22.4, "298 K": 30.4, "600 K": 46.3, "1000 K": 58.7}, "isochoric_heat_capacity_J_per_K_mol_atoms": {"50 K": 6.8, "100 K": 12.7, "200 K": 18.6, "298 K": 21.3, "600 K": 23.9, "1000 K": 24.5}, "isochoric_specific_heat_at_298_K_J_per_g_K": 0.532, "mean_on_site_force_constant_N_per_m": {"Sr": 132, "Sn": 591, "F": 126}, "rms_displacement_along_one_axis_at_298_K_Å": null, "rms_displacement_along_one_axis_at_0_K_Å": {"Sr": 0.045, "Sn": 0.04, "F": 0.082}, "rms_displacement_by_axis_at_298_K_Å": null}, "structure": {"cell": {"a": 6.03, "c": 15.206}, "sites": [["Sr", "3a", 0, 0, 0], ["Sn", "3b", 0, 0, 0.5], ["F", "18f", 0.0353, 0.4504, 0.2416]], "relaxed_in": "r²SCAN", "starting_structure": "a guess, made by putting other elements into another crystal's structure, and relaxing or resizing it with learned potentials"}, "ground_state": {"method": "r²SCAN", "program": "dft", "energy_above_hull_meV_per_atom": 16, "magnetic_order": "none"}, "notes_on_the_results": {"notes": ["The zone's boundary is listed only where a wave doubles the cell. The softest mode there has 40% of its kinetic energy on Sn, 33% on F and 27% on Sr, and moves the atoms mostly perpendicular to c.", "In the interpolation, a few waves near zero frequency give 17% of the atoms' mass-weighted mean square displacement when warm. So the displacements at 298 K are unsettled and may be far off, and those at 0 K and the sums at 50 to 200 K are less sure than the rest.", "The dispersion's lines are in the reciprocal axes of the conventional cell, and run from Γ up to the wave that doubles the primitive cell. A point with * is interpolated, which is least sure for the lowest branches, and can make a real mode imaginary. At ζ = 0 the longitudinal modes have their shift for that direction. Here the interpolation may well make the lowest modes too soft.", "The remaining notes are on the crystal's structure and ground state.", "The crystal lies 16 meV per atom above another structure of this formula, one from our own calculations in space group P4_2/m."]}, "run_times": {"this_property": ["r²SCAN single point, 43 runs: from 6 s (8 atoms, 4×4×4 k-mesh) to 33 s (16 atoms, 32 k-points) on 4 vCPUs, summing to 11 min.", "r²SCAN single point, 48 runs (32 atoms, 16 k-points): 7 to 21 s each on 16 vCPUs, summing to 11 min.", "r²SCAN DFPT permittivity and Born charges with their ground state (8 atoms, 4×4×4 k-mesh, further k-points of its own for the field's response): 5 s on 16 vCPUs (AMD EPYC).", "phonopy, phonon spectrum and thermal properties from given force constants (8 atoms): 3 s on 4 vCPUs (AMD EPYC).", "phonopy, phonon density of states from given force constants (8 atoms): 2 s on 4 vCPUs (AMD EPYC).", "phonopy, phonon dispersion from given force constants (8 atoms): 2 s on 4 vCPUs (AMD EPYC).", "Together these used 3.7 vCPU-hours."]}}